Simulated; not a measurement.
{"formula": "Ba8Hf3Sb4O24", "space_group": "I4/mmm", "property": "effective masses", "method": {"name": "r²SCAN without spin–orbit coupling or phonons, as the bare bands' conductivity masses, averaged over each edge's carriers at 300 K", "program": "The DFT code and BoltzTraP2 26.3.1", "known_error": "We have no test on bands as narrow as its holes', whose masses depend strongly on the functional, and whose real carriers often hop as small polarons, while in our tests the electrons' masses of 12 semiconductors were 8% off HSE06's."}, "notes": ["A carrier's mass is the harmonic mean over directions.", "The distance to the next band is the least at one k-point, among the states within 0.1 eV of the edge.", "The calculated cell is nearly 4 copies of a smaller one. That folds the bands, so the next band can be the same one, brought from another wavevector.", "The remaining notes are on the crystal's structure and ground state.", "The gap in r²SCAN is typically 20 to 30% too narrow, by our tests."], "values": {"electron_mass_mₑ": 0.59, "electron_masses_by_direction_mₑ": {"in the ab plane": 0.47, "along c": 1.3}, "electron_density_of_states_mass_mₑ": 0.74, "effective_density_of_conduction_states_at_300_K_per_cm3": 1.6e+19, "distance_to_the_next_conduction_band_eV": 0.26, "hole_mass_mₑ": 3.0, "hole_masses_by_direction_mₑ": {"in the ab plane": 2.1, "along c": 31}, "hole_density_of_states_mass_mₑ": 4.5, "effective_density_of_valence_states_at_300_K_per_cm3": 2.4e+20, "distance_to_the_next_valence_band_eV": 0.04}, "structure": {"cell": {"a": 8.256, "c": 16.635}, "sites": [["Ba", "16m", 0.2336, 0.2336, 0.3816], ["Hf", "2a", 0, 0, 0], ["Hf", "4d", 0, 0.5, 0.25], ["Sb", "4c", 0, 0.5, 0], ["Sb", "4e", 0, 0, 0.2424], ["O", "4e", 0, 0, 0.1247], ["O", "4e", 0, 0, 0.3575], ["O", "8g", 0, 0.5, 0.1243], ["O", "8i", 0.2518, 0, 0], ["O", "8j", 0.2298, 0.5, 0], ["O", "16n", 0, 0.2468, 0.2436]], "relaxed_in": "r²SCAN", "starting_structure": "a guess, made by putting other elements into another crystal's structure, and relaxing or resizing it with learned potentials"}, "ground_state": {"method": "r²SCAN", "program": "dft", "energy_above_hull_meV_per_atom": 0, "magnetic_order": "none"}, "run_times": {"this_property": ["r²SCAN single point with band energies, 5 runs (39 atoms, 16 k-points): from 13 s (bands at 18 k-points) to 1.9 min (bands at 320 k-points) on 16 vCPUs (AMD EPYC), summing to 5.1 min.", "r²SCAN single point with band energies (39 atoms, 16 k-points, bands at 1 k-point): 14 s on 4 vCPUs (AMD EPYC).", "BoltzTraP2, band interpolation and Boltzmann transport (39 atoms, 9 bands, 203 irreducible k-points): 4 s on 4 vCPUs (AMD EPYC).", "Together these used 83 vCPU-minutes."]}}